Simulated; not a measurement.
{"formula": "La(BF4)3", "space_group": "P6_3/m", "property": "dielectric response", "method": {"name": "r²SCAN perturbation theory, at 0 K", "program": "dft", "known_error": "In our tests against measurements, in r²SCAN, electronic permittivities of main-group and closed-shell compounds were typically 4% too high (65 crystals), and static ones under 20 were 4% off (85, mostly measured at room temperature)."}, "notes": ["The indices and the reflectance, at normal incidence, hold well below the gap and above the vibrations, and the polarisability is by Clausius and Mossotti's relation. A single permittivity is a mean over directions, and the single index and the reflectance follow from the mean electronic permittivity. The principal indices are listed lowest first, and the birefringence is their spread.", "Tensors have x along a and y in the plane of a and b, and a Born tensor is that of the atom at its site's listed position, with a row for each direction of the field. An element's sites are numbered in the structure's order.", "The listed frequencies are harmonic, at Γ and transverse, with each degenerate set given once. Stability away from Γ wasn't calculated.", "The remaining notes are on the crystal's structure and ground state.", "The gap of a halide in r²SCAN is typically 25 to 35% too narrow, by our tests."], "values": {"static_permittivity": 4.77, "electronic_permittivity": 1.92, "ionic_permittivity": 2.85, "refractive_index": 1.39, "principal_refractive_indices": [1.378, 1.378, 1.4], "birefringence": 0.022, "reflectance_below_the_gap": 0.026, "electronic_polarisability_Å3_per_formula_unit": 11.9, "static_permittivity_tensor": [[4.41, 0, 0], [0, 4.41, 0], [0, 0, 5.49]], "electronic_permittivity_tensor": [[1.9, 0, 0], [0, 1.9, 0], [0, 0, 1.96]], "born_charges_e": [{"site": "La", "mean": 3.97, "tensor": [[3.77, -0.17, 0], [0.17, 3.77, 0], [0, 0, 4.38]]}, {"site": "B", "mean": 2.51, "tensor": [[2.14, 0.16, 0], [-0.21, 2.76, 0], [0, 0, 2.64]]}, {"site": "F1", "mean": -1.0, "tensor": [[-0.96, -0.69, 0], [-0.47, -1.47, 0], [0, 0, -0.58]]}, {"site": "F2", "mean": -0.76, "tensor": [[-0.96, -0.26, 0], [-0.22, -0.76, 0], [0, 0, -0.55]]}, {"site": "F3", "mean": -1.04, "tensor": [[-1.05, -0.08, 0.68], [-0.08, -0.58, 0.08], [0.7, 0.04, -1.48]]}], "infrared_active_frequencies_cm-1": [80, 120, 123, 149, 174, 180, 342, 350, 506, 527, 532, 766, 913, 917, 1266], "permittivity_that_each_adds": [0.25, 0.02, 0.11, 0.04, 0.78, 0.98, 0.02, 0.01, 0.03, 0.01, 0.01, 0.03, 0.26, 0.24, 0.07], "other_optical_frequencies_cm-1": [57, 59, 62, 64, 67, 82, 88, 106, 108, 125, 132, 134, 144, 145, 149, 152, 176, 178, 181, 195, 339, 352, 354, 356, 356, 358, 504, 511, 513, 523, 523, 523, 525, 527, 546, 764, 764, 784, 891, 902, 914, 937, 954, 999, 1258, 1284, 1328], "highest_polar_longitudinal_frequency_cm-1": 1312}, "structure": {"cell": {"a": 9.113, "c": 5.895}, "sites": [["La", "2c", "1/3", "2/3", 0.25], ["B", "6h", 0.3846, 0.0935, 0.25], ["F", "6h", 0.0243, 0.4698, 0.25], ["F", "6h", 0.2161, 0.0152, 0.25], ["F", "12i", 0.1996, 0.7421, 0.5563]], "relaxed_in": "r²SCAN", "starting_structure": "a guess, made by putting other elements into another crystal's structure, and relaxing or resizing it with learned potentials"}, "ground_state": {"method": "r²SCAN", "program": "dft", "energy_above_hull_meV_per_atom": 0, "magnetic_order": "none"}, "notes_on_the_results": {"notes": ["Of the 2.85 that the ions add to the mean permittivity, 0.98 comes from the vibration at 180 cm⁻¹ (kinetic energy 52% La and 46% F), 0.78 from that at 174 cm⁻¹ (55% La and 44% F) and 0.26 from that at 913 cm⁻¹ (84% B and 16% F). The lowest vibration that adds 0.1 or more is at 80 cm⁻¹ (86% F), and adds 0.25. The polar vibrations' mean frequency, weighted by what each adds and taken over inverse squares, is 163 cm⁻¹.", "The lowest optical vibration's kinetic energy is 91% F, and the highest one's 75% B and 25% F.", "The structure's symmetry forbids piezoelectricity."]}, "run_times": {"this_property": ["r²SCAN DFPT Γ-point phonons, permittivity and Born charges with their ground state (32 atoms, 36 k-points, further k-points of its own for the field's response): 60 s on 16 vCPUs (AMD EPYC)."]}}